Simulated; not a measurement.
{"property": "migration barrier, by several methods", "host": "GaP", "host_structure": "zinc-blende", "defect": "interstitial Si", "charge": 0, "unpaired_electrons": 0, "definition": "The highest point of the lowest path that was found on which the guest can travel without end in at least one direction, counted from the defect's lowest form (a form is a relaxed local minimum), at a fixed charge and spin. As for diffusion in equilibrium, the path needn't pass through that form, though a guest that starts there has to get out of it first. The guest may take a host atom's site while that atom stays beside it (within 3.3 Å for the lowest form, unless the path has a lower one, and about 4.7 Å on the way, or 0.3 Å more in the larger cell). It leaves out the energy to form the defect, and any trapping at others. That path is r²SCAN's, for travel in all three dimensions. A rough first look in r²SCAN tried the charges +4, +2 and 0. This one was taken as the lowest of those over part of the gap. It needn't be the stable one at a given Fermi level.", "in_every_method": "The structures are r²SCAN's, in fixed supercells on the host's r²SCAN lattice, and the other methods' values are at those. A method shares the doubts of those that it builds on. There is no zero-point, thermal or spin–orbit term, and the two functionals have no added dispersion term. The values are for supercells with no spin polarisation, and a state with opposite moments on two parts of the defect can be lower.", "check_against_measurements": "The measured barriers were of guests and vacancies, mostly in silicon, all under 2.1 eV, and none of a halogen. RPA+ and CCSD(T) came no nearer than r²SCAN. The search can miss a lower form or path, which no later method would mend, and a measured barrier can include trapping or be along a harder direction.", "methods": [{"method": "r²SCAN", "program": "dft", "how": "Plane-wave PAW DFT, on the host's r²SCAN lattice, with the supercell fixed and all atoms free. Forms were relaxed from many starts and joined by climbing-image elastic bands, in r²SCAN at 420 eV, in 64 sites with 2×2×2 k-points. The search then went on from its low forms and hops in 216 sites with one mean-value k-point. In all it took 162 relaxations and 133 bands in r²SCAN. r²SCAN's barrier is from single points on the deciding structures, at 520 eV with 2×2×2 k-points. Those runs were made earlier, and aren't among the times below.", "known_error": "It missed 20 measured barriers in covalent semiconductors by 0.11 eV on average (at worst 0.75 too low).", "barrier_eV": 0.9}, {"method": "HSE06", "program": "dft", "how": "r²SCAN's value, plus the change from r²SCAN to HSE06 in self-consistent single points, in 64 sites at 520 eV with 2×2×2 k-points.", "known_error": "It missed 20 measured barriers in covalent semiconductors by 0.14 eV on average (at worst 0.76 too low).", "barrier_eV": 0.94}, {"method": "RPA+ on r²SCAN's orbitals", "program": "dft", "how": "r²SCAN's value, plus the change from r²SCAN to exact exchange with random-phase correlation and a local short-range correction, evaluated once on r²SCAN's orbitals. That is for the whole cell of 64 sites at 500 eV, without the cores' correlation, at the one k-point (½, ½, 0).", "known_error": "It missed 19 measured barriers in covalent semiconductors by 0.11 eV on average (at worst 0.78 too low). Another k-point moved its change by up to 0.24 eV in a test with a small gap, and by 0.03 or less in four others.", "barrier_eV": 1.01, "each_run_with_its_scf": ["18.3 minutes on 32 vCPUs, with 18 GiB", "17.4 minutes on 32 vCPUs, with 18 GiB"]}, {"method": "RPA+ on HSE06's orbitals", "program": "dft", "how": "HSE06's value, plus the change from HSE06 to exact exchange with random-phase correlation and a local short-range correction, evaluated once on HSE06's orbitals. That is for the whole cell of 64 sites at 500 eV, without the cores' correlation, at the one k-point (½, ½, 0).", "known_error": "It missed 20 measured barriers in covalent semiconductors by 0.11 eV on average (at worst 0.77 too low). Other k-points moved its change by up to 0.05 eV in five hops in Si and Ge.", "barrier_eV": 1.02, "each_run_with_its_scf": ["20.4 minutes on 32 vCPUs, with 23 GiB", "19.4 minutes on 32 vCPUs, with 23 GiB"]}, {"method": "CCSD(T) embedded in RPA+", "program": "dft", "how": "The value in RPA+ on HSE06's orbitals, plus the change when coupled cluster with singles, doubles and perturbative triples replaces it for 68 electrons on and around 1 Si, 3 P and 4 Ga, in the same cell and at the same k-point. It keeps about 8 to 11 virtual natural orbitals for each occupied one, with an MP2 correction for more. The rest of the crystal stays in RPA+.", "known_error": "It missed 20 measured barriers in covalent semiconductors by 0.11 eV on average (at worst 0.73 too low). A larger region or more virtual orbitals moved it by up to 0.03 eV in five simple closed-shell hops.", "doubts": ["Some of these results are doubtful; see the notes after them."], "barrier_eV": 0.94, "each_run_with_its_scf_and_rpa": ["64.7 minutes on 32 vCPUs, with 40 GiB", "61.1 minutes on 32 vCPUs, with 40 GiB"], "notes_on_the_results": {"doubts": ["The region's orbitals weren't clearly set apart from the rest in both structures, so the two regions may not be alike."]}}], "warnings_in_those_runs": {"correlation_precision": "With these settings, the correlated method runs partly below double precision."}, "structures": {"about": "r²SCAN's places in the smaller cell, in Å, of the atoms near the change, at the minimum and then at the saddle, where like atoms are paired by nearness. The saddle needn't lie beside the minimum, so the arrows needn't show a single hop, and an atom's periodic image may be nearer to the guest than the place that is shown. A star marks CCSD(T)'s region.", "unit_cell_ang": [[5.451, 0.0, 0.0], [0.0, 5.451, 0.0], [0.0, 0.0, 5.451]], "supercell_ang": [[0.0, 0.0, 10.902], [10.902, 0.0, 0.0], [0.0, 10.902, 0.0]], "atoms": ["Si* 0.00 0.00 0.00 → -0.55 -2.13 -0.21", "P* -0.86 -2.07 0.30 → 0.03 0.01 0.07", "P* -2.84 -2.81 -0.13 → -2.69 -2.71 0.07", "Ga* -1.15 -1.29 2.34 → -1.37 -1.31 1.95", "Ga* -1.38 1.42 -1.24 → -1.34 1.40 -1.23", "Ga* 1.49 -1.32 -1.29 → 1.66 -1.25 -1.33", "Ga* 1.31 1.26 1.60 → 1.40 1.34 1.56", "P* 0.08 -2.75 -2.61 → 0.03 -2.70 -2.50", "Ga -1.32 -4.21 -1.36 → -1.42 -4.34 -1.33", "Ga 1.34 -4.01 1.51 → 1.09 -3.76 1.26", "P 0.25 -2.80 3.27 → 0.05 -2.72 3.11"]}, "run_times": ["r²SCAN single point, in the DFT code, 2 runs (65 atoms): 21 s each on 16 vCPUs (AMD EPYC).", "HSE06 single point, in the DFT code, 2 runs (65 atoms): 109 to 125 s each on 16 vCPUs (AMD EPYC).", "RPA+ single point on r²SCAN's orbitals, in the DFT code, 2 runs (65 atoms): 1,045 to 1,099 s each on 32 vCPUs (AMD EPYC).", "RPA+ single point on HSE06's orbitals, in the DFT code, 2 runs (65 atoms): 1,168 to 1,223 s each on 32 vCPUs (AMD EPYC).", "CCSD(T) within RPA+ single point on HSE06's orbitals, in the DFT code, 2 runs (65 atoms): 3,669 to 3,880 s each on 32 vCPUs (AMD EPYC)."]}